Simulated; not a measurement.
{"formula": "Sr2LuOsO6", "space_group": "P2_1/c", "property": "effective masses", "method": {"name": "r²SCAN without spin–orbit coupling or phonons, as the bare bands' conductivity masses, averaged over each edge's carriers at 300 K", "program": "The DFT code and BoltzTraP2 26.3.1", "known_error": "We have no test on magnets or on bands as narrow as its holes', whose masses depend strongly on the functional, and whose real carriers often hop as small polarons."}, "notes": ["A carrier's mass is the harmonic mean over directions.", "The distance to the next band is the least at one k-point, among the states within 0.1 eV of the edge.", "Spin–orbit coupling on its heavy atoms can change the masses markedly.", "r²SCAN puts lutetium's filled 4f level too high, so it may form the valence top here or mix into it, where a real crystal's doesn't.", "The moments are held in their order, which a real crystal may have lost at 300 K. Another order, even of nearly the same energy, can halve or double a heavy mass.", "Values are capped at 50 mₑ. A heavier mass is only rough, and the interpolation's noise can make it far too light.", "Coordinates of k are in the reciprocal axes of the conventional cell.", "The remaining notes are on the crystal's structure and ground state.", "The magnetic orders were compared without spin–orbit coupling, which is strong on Os, and can change which is lowest.", "r²SCAN can choose the wrong magnetic order, or give one to a crystal that really has none."], "caution": "Some of these results are doubtful; see the notes after them.", "values": {"electron_mass_mₑ": 0.88, "electron_masses_by_direction_mₑ": {"along b": 0.54, "along a": 0.64, "normal to the ab plane": "over 50"}, "electron_density_of_states_mass_mₑ": 1.8, "effective_density_of_conduction_states_at_300_K_per_cm3": 6.2e+19, "conduction_bottom_at": "zone-boundary point k = (0, 0, 0.5)", "distance_to_the_next_conduction_band_of_its_spin_eV": 0.44, "hole_mass_mₑ": 3.2, "hole_masses_by_direction_mₑ": {"along b": 2.0, "along a": 2.3, "normal to the ab plane": "over 50"}, "hole_density_of_states_mass_mₑ": 4.7, "effective_density_of_valence_states_at_300_K_per_cm3": 2.5e+20, "valence_top_at": "zone-boundary point k = (0.5, 0.5, 0)", "distance_to_the_next_valence_band_of_its_spin_eV": 0.16}, "structure": {"cell": {"a": 5.745, "b": 5.763, "c": 9.934, "beta": 125.12}, "sites": [["Sr", "4e", 0.2564, 0.0285, 0.7507], ["Lu", "2a", 0, 0, 0], ["Os", "2d", 0.5, 0, 0.5], ["O", "4e", 0.1982, 0.0133, 0.2632], ["O", "4e", 0.2646, 0.7051, 0.0338], ["O", "4e", 0.3316, 0.2295, 0.0347]], "relaxed_in": "r²SCAN", "starting_structure": "a guess, made by putting other elements into another crystal's structure, and relaxing or resizing it with learned potentials"}, "ground_state": {"method": "r²SCAN", "program": "dft", "energy_above_hull_meV_per_atom": 0, "magnetic_order": "antiferromagnetic"}, "notes_on_the_results": {"notes": ["Electrons, whose edge lies at the zone-boundary point k = (0, 0, 0.5): 0.54 mₑ along b, 0.64 along a and 250 normal to the ab plane, with a harmonic mean of 0.88. Their density-of-states mass, with all bands and valleys, is 1.83 mₑ. At the edge's own wavevector, the next band of its spin lies 0.64 eV higher. Among the states within 0.1 eV of the edge, that vertical distance falls to about 0.44 eV.", "Holes, whose edge lies at the zone-boundary point k = (0.5, 0.5, 0): 2.04 mₑ along b, 2.28 along a and 250 normal to the ab plane, with a harmonic mean of 3.22. Their density-of-states mass, with all bands and valleys, is 4.69 mₑ. At the edge's own wavevector, the next band of its spin lies 0.30 eV lower. Among the states within 0.1 eV of the edge, that vertical distance falls to about 0.16 eV.", "The gap of these bands, 0.91 eV, is well under HSE06's, 2.13, so their edges may be other states than the real ones, or have other shapes.", "The remaining notes are on the crystal's structure and ground state.", "Without a U, the gap in r²SCAN of a compound with moments on an open d shell can be several times too narrow."]}, "run_times": {"this_property": ["r²SCAN single point with band energies, 5 runs (20 atoms, 150 k-points, spin-polarised): from 61 s (bands at 101 k-points) to 1.7 min (bands at 320 k-points) on 16 vCPUs (Intel Xeon), summing to 6.6 min.", "BoltzTraP2, band interpolation and Boltzmann transport (20 atoms, 8 bands, 623 irreducible k-points): 11 s on 4 vCPUs (AMD EPYC).", "Together these used 1.8 vCPU-hours."]}}